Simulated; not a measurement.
{"series": "Pairs of Sr on a site of Hf with a defect on a site of Hf in monoclinic HfO2, at the charge -3", "what_changes": "the partner", "about": "These values are gathered from the members' own records, and the series may have further members that aren't given here. A pair of members is compared in the methods that have both. The methods disagree on it if two put it in opposite orders, each by more than any stated margin, and it's otherwise too close to tell if one is within that margin. Signs are counted likewise. A percentage is null where the mean size is within the margin. Agreement between methods doesn't show that they're right.", "quantities": [{"quantity": "the relaxation volume with the Fermi level tied to the valence band's edge, in Å³", "methods_and_checks": ["Plane-wave PAW DFT, from supercells' stresses, with each method on its own lattice. Against measurements, and as a share of their mean size, HSE06 missed the volumes of 12 dopants in Si, Ge, GaAs and diamond by 20% on average, the pressure shifts of 16 levels in Si, Ge, GaAs and InP by 19%, and the traceless dipoles of 6 defects in Si and diamond by 26%, with every clear sign right. Most of those levels' shifts are largely the band's own. No other host was checked, and so no oxide or nitride."], "members": [{"member": "Al on a site of Hf", "HSE06": 10.5, "DD-r²SCAN": 13.2, "r²SCAN": 12.9}, {"member": "Nb on a site of Hf", "note": "In the search this pair lay above its separated parts at every Fermi level, so it isn't bound, and would last only while they can't move.", "HSE06": 16.7, "DD-r²SCAN": 19.4, "r²SCAN": 18.8}, {"member": "Ti on a site of Hf", "note": "In the search this pair lay above its separated parts at every Fermi level, so it isn't bound, and would last only while they can't move.", "HSE06": 14.9, "DD-r²SCAN": 17.0, "r²SCAN": 16.4}], "agreement": {"margin": 0.7, "all methods": {"on_each_member's_sign": {"agree": 3, "disagree": 0}, "on_each_pair's_order": {"agree": 3, "disagree": 0}}, "DD-r²SCAN against HSE06": {"on_each_member's_sign": {"agree": 3, "disagree": 0}, "on_each_pair's_order": {"agree": 3, "disagree": 0}, "mean_difference": 2.5, "mean_absolute_difference_as_percent_of_the_mean_size": 17.8, "mean_absolute_difference_in_changes_between_members_as_percent_of_their_mean_size": 9.7}, "r²SCAN against HSE06": {"on_each_member's_sign": {"agree": 3, "disagree": 0}, "on_each_pair's_order": {"agree": 3, "disagree": 0}, "mean_difference": 2.0, "mean_absolute_difference_as_percent_of_the_mean_size": 14.3, "mean_absolute_difference_in_changes_between_members_as_percent_of_their_mean_size": 14.5}}}]}